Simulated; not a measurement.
{"material": "I4/mcm CoSn₂(110) on C2/c Y₂SiO₅(20-1)", "family": "metals on semiconductors and insulators", "design": {"substrate": "Y2SiO5", "film": "CoSn2", "fit": 1}, "method": "One abrupt interface between two stoichiometric slabs in vacuum, at 0 K, with the film strained to the substrate. Indices are on the axes of each space group's standard setting. Each crystal was relaxed beforehand in r²SCAN+rVV10 in VASP. The learned potential PET-MAD ranked its faces and endings, and with D3 chose the arrangement, and but for magnetic metals and some other magnets set the film's thinning and inner displacements and each slab's far face, which DFT holds as they are. r²SCAN+rVV10 in our DFT code (PAW, 480 eV, dipole correction) relaxed up to 6 Å on each side of the interface, and the same atoms of each slab alone, for up to three pairs of endings. The values are those of the pair with the highest work of separation less the cost of its two cuts, which is the potential's less what the bare slabs gain in DFT. Band edges are those of the unstrained bulk crystals in HSE06, plus any spin–orbit shift from r²SCAN in VASP, lined up by the atoms' potentials in each slab's middle, and followed to the interface along any field there.", "check_against_measurements": {"summary": "The barriers were compared with published measurements on 249 pairs, whatever face was measured and with a pair's two barriers related by its measured gap, and were 0.45 eV off for electrons and 0.53 for holes (root mean square), with the largest misses on wide gaps. Their differences between two substrates under one metal beat predicting none, though for electrons only narrowly without the gaps of over 5 eV, but those between two metals on one substrate didn't: they were 0.44 eV off against 0.38, though 70% of those measured at 0.2 eV or more had the right sign. The works were compared with those of 62 pairs, mostly from liquid drops on ceramics or glass and then raised by 28% (the median by which the solid metals' calculated surface energies exceed their liquids' measured surface tensions), and were 0.76 J/m² too high on average, most of all on nitrides, SiC and diamond, and their differences were worse than predicting none (1.04 against 0.54 J/m²). The dipole is unchecked. Where two metals' barriers were calculated to differ by 0.65 eV or more, the measured difference was typically a third of that, so a ranking of metals is the calculation's, and may not hold in real contacts. The 25 electron barriers that were calculated at 0.6 eV or less, with 1.5 eV or more for holes, were 0.5 eV too low on average. About a fifth of the library was added after this comparison: most of its magnets, ordered alloys and semimetals, every crystal of over 24 atoms, and those with Pr, Nd or a noble gas. Eleven electron barriers with those metals, seven of them Cr's, were then 0.77 eV off, or 0.43 without Cr on BN, which was 2.2 eV too low. Three more were stopped unfinished.", "properties": {"electron barrier": {"bar": "missed, with an error in a change of substrate of 0.63 eV, against a bar of 0.40 and 1.31 for predicting no change", "least_change_taken_as_resolved": "0.65 eV"}, "hole barrier": {"bar": "missed, with an error in a change of substrate of 0.80 eV, against a bar of 0.40 and 1.71 for predicting no change", "least_change_taken_as_resolved": "0.8 eV"}}, "failed": {"a barrier's change between two metals on one substrate": "an error of 0.44 eV, against a bar of 0.40 and 0.38 for predicting no change", "work of separation": "an error in a change of 1.04 J/m², against a bar of 0.45 and 0.54 for predicting no change"}}, "known_limit": "Against measurements of liquid metals on crystals with a gap, this method's works of separation did worse than predicting no change. They are those of ideal, clean faces, and can be many times the measured ones, above all on diamond, SiC and nitrides. Our DFT code often warns that a k-mesh, which is shifted off Γ, lacks the crystal's symmetry. For 107 bulk crystals with that warning, the HSE06 gaps were within 0.1 eV of VASP's. Its effect on the slabs is untested.", "warnings": ["Only those faces of Y₂SiO₅ that have small cells were tried, so it may have one of lower energy.", "Nothing tests how far the two crystals would react in time, or whether this interface could be grown. Other faces, endings or oxygen contents can give very different values."], "caution": "Some of these results are doubtful; see the notes after them.", "substrate": {"formula": "Y2SiO5", "space_group": "C2/c", "lattice_lengths_A": [14.412, 6.704, 10.377], "face": "(20-1)", "cells_in_the_ending": 1, "outer_planes_before_relaxing": "O, YO at 1.0 Å, YSiO₂ at 1.5 Å, O at 1.6 Å", "on_the_relaxed_bare_face": "each element's outermost atom lies at a depth of 0.0 Å for O, 0.9 Å for Y and 1.1 Å for Si", "hse06_gap_eV": 6.56, "r2scan_rvv10_gap_without_spin_orbit_coupling_eV": 5.42, "spin_orbit_coupling_included": true, "bare_ionisation_energy_eV": 7.45, "bare_electron_affinity_eV": 0.89}, "film": {"formula": "CoSn2", "space_group": "I4/mcm", "lattice_lengths_A": [6.29, 6.29, 5.416], "face": "(110)", "cells_in_the_ending": 1, "outer_planes_before_relaxing": "Sn, Sn at 1.5 Å, Co₂ at 2.2 Å, Sn at 3.0 Å (the cut goes through a plane of Sn₂, and leaves it partly filled, with Sn)", "on_the_relaxed_bare_face": "each element's outermost atom lies at a depth of 0.0 Å for Sn and 2.5 Å for Co", "note": "The lattice lengths are the unstrained crystal's, and the bare levels the strained film's.", "bare_work_function_eV": 4.55}, "fit": "5 cells of CoSn₂(110) on 2 of Y₂SiO₅(20-1), with [1-13] along [112], in 119.8 Å² and 282 atoms; the film is strained by +3.7% and −4.1% in the plane and +0.3% along its normal", "values": {"electron_barrier_eV": 2.27, "hole_barrier_eV": 4.29, "work_of_separation_J_per_m2": 0.69, "shortest_distance_across_A": 2.28, "interface_dipole_eV": 1.4}, "standard_errors": {}, "definitions": {"electron_barrier_eV": "The substrate's conduction edge less the Fermi level.", "hole_barrier_eV": "The Fermi level less the substrate's valence edge.", "work_of_separation_J_per_m2": "The energy to part the interface into two relaxed slabs, with the film still strained.", "shortest_distance_across_A": "The shortest distance between an atom of the substrate and one of the film.", "interface_dipole_eV": "How far joining raises the film's levels against the substrate's, from where a common vacuum level puts them."}, "search": ["the learned potential PET-MAD, with D3's dispersion, relaxed 32 placings of 3 pairs of endings, and has a work of separation of 0.72 J/m² for this one", "Y₂SiO₅ ends, before relaxing and in one cell of its face, in O, YO at 1.0 Å, YSiO₂ at 1.5 Å, O at 1.6 Å", "CoSn₂ ends, before relaxing and in one cell of its face, in Sn, Sn at 1.5 Å, Co₂ at 2.2 Å, Sn at 3.0 Å (the cut goes through a plane of Sn₂, and leaves it partly filled, with Sn)"], "other_endings": ["in the same DFT with CoSn₂ ending in Sn, Co₂ at 0.7 Å, Sn at 1.5 Å, Sn₂ at 3.0 Å, which ranks 0.09 J/m² behind: electron barrier 2.56 eV, hole barrier 4.00 eV, dipole +1.02 eV and work of separation 0.63 J/m², with a bare work function of 4.48 eV for CoSn₂ and Co–O nearest across (its joined cell's furthest atom, of O, moved 0.87 Å)", "in the same DFT with CoSn₂ ending in Sn₂, Sn at 1.5 Å, Co₂ at 2.2 Å, Sn at 3.0 Å, which ranks 0.16 J/m² behind: electron barrier 2.70 eV, hole barrier 3.86 eV, dipole +0.90 eV and work of separation 0.54 J/m², with a bare work function of 4.49 eV for CoSn₂ and Sn–O nearest across (its joined cell's furthest atom, of O, moved 1.08 Å)"], "bonding": "shortest distance across 2.28 Å (Sn–O, the film's atom first); contacts within 1.17 times their covalent radii and 0.7 Å of both atoms' shortest: Sn–O 4.2 per nm² at 2.28–2.32 Å, Sn–Y 4.2 per nm² at 3.12–3.48 Å", "structure": {"cell_A": [[3.352, 8.938, 0.0], [-13.408, 0.0, 0.0], [0.0, 0.0, 50.4]], "symbols": "O O Y O Si Y O O O O Y Si O Y O O O O Y O Si Y O O O O Y Si O Y O O O O Y O Si Y O O O O Y Si O Y O O O O Y O Si Y O O O O Y Si O Y O O O O Y O Si Y O O O O Y Si O Y O O O O Y O Si Y O O O O Y Si O Y O O O O Y O Si Y O O O O Y Si O Y O O O O Y O Si Y O O O O Y Si O Y O O O O Y O Si Y O O O O Y Si O Y O O O O Y O Si Y O O O O Y Si O Y O O O O Y O Si Y O O O O Y Si O Y O O O O Y O Si Y O O O O Y Si O Y O O Sn Sn Co Co Sn Sn Sn Sn Co Co Sn Sn Sn Sn Co Co Sn Sn Sn Sn Co Co Sn Sn Sn Sn Co Co Sn Sn Sn Sn Co Co Sn Sn Sn Sn Co Co Sn Sn Sn Sn Co Co Sn Sn Sn Sn Co Co Sn Sn Sn Sn Co Co Sn Sn Sn Sn Co Co Sn Sn Sn Sn Co Co Sn Sn Sn Sn Co Co Sn Sn Sn Sn Co Co Sn Sn Sn Sn Co Co Sn Sn", "substrate_atoms": 192, "positions_from_the_learned_potential_A": [[-3.57, 0.92, 7.58], [-6.35, 5.81, 8.13], [-8.45, 5.24, 8.51], [-8.47, 7.51, 8.53], [-3.95, 1.95, 8.73], [-6.34, 7.99, 8.7], [-4.18, 8.72, 8.95], [-3.12, 3.39, 8.61], [-3.52, 6.13, 9.55], [-3.28, 1.19, 10.06], [-1.08, 1.94, 9.6], [-9.75, 7.71, 9.52], [-5.48, 2.35, 9.2], [-5.26, 4.76, 9.68], [-7.47, 4.15, 10.06], [-5.9, 6.86, 10.68], [-9.22, 8.21, 10.97], [-7.32, 1.83, 11.63], [-4.99, 1.26, 11.77], [-5.25, 3.86, 11.95], [-6.11, 7.22, 12.23], [-7.52, 4.04, 12.3], [-2.87, 4.97, 12.4], [-6.78, 8.68, 12.51], [-3.34, 2.42, 12.86], [-7.14, 6.15, 12.89], [-9.21, 7.12, 12.98], [-3.96, 3.92, 12.99], [-4.77, 7.29, 13.19], [-1.64, 0.92, 13.38], [-6.06, 0.38, 13.59], [-7.69, 2.97, 14.25], [-4.33, 4.36, 14.5], [-2.7, 6.96, 15.16], [-4.99, 6.41, 15.37], [-1.41, 0.04, 15.56], [-7.32, 3.41, 15.76], [-5.86, 0.22, 15.77], [-3.79, 1.18, 15.86], [-6.7, 4.91, 15.89], [-6.71, 7.56, 16.4], [-6.27, 2.36, 16.43], [-4.2, 3.32, 16.51], [-2.74, 0.13, 16.53], [-1.94, 3.5, 16.72], [-8.41, 6.06, 16.92], [-4.0, 5.52, 17.12], [-9.07, 8.11, 17.79], [-2.37, 0.57, 18.04], [-4.0, 3.16, 18.7], [-1.71, 2.62, 18.91], [-8.64, 5.18, 19.1], [-9.44, 8.55, 19.3], [-4.2, 5.36, 19.31], [-6.27, 6.33, 19.4], [-6.71, 1.12, 19.43], [-6.7, 3.77, 19.94], [-3.79, 7.5, 19.97], [-5.86, 8.47, 20.05], [-7.32, 5.27, 20.07], [-8.12, 8.64, 20.26], [-4.99, 2.27, 20.46], [-2.7, 1.73, 20.66], [-4.33, 4.32, 21.33], [-7.69, 5.71, 21.58], [-6.06, 8.31, 22.24], [-8.35, 7.76, 22.45], [-4.77, 1.39, 22.64], [-3.94, 4.76, 22.83], [-2.5, 1.57, 22.84], [-7.13, 2.5, 22.94], [-3.34, 6.27, 22.96], [-3.28, 8.89, 23.58], [-2.89, 3.72, 23.5], [-7.5, 4.65, 23.55], [-6.08, 1.48, 23.63], [-5.25, 4.85, 23.82], [-5.05, 7.42, 23.98], [-7.34, 6.86, 24.21], [-2.38, 0.51, 24.82], [-5.73, 1.99, 25.12], [-7.3, 4.56, 25.78], [-5.01, 4.02, 26.02], [-5.25, 6.5, 26.26], [-2.75, 0.92, 26.34], [-7.59, 6.74, 26.33], [-2.93, 7.71, 26.77], [-3.43, 2.41, 26.48], [-3.19, 5.16, 27.0], [-7.16, 8.86, 26.83], [-5.86, 0.93, 27.08], [-3.97, 6.58, 27.3], [-1.38, 1.11, 27.2], [-1.56, 3.4, 27.38], [-6.08, 3.16, 27.85], [-4.46, 6.79, 28.83], [-10.28, 0.92, 7.58], [0.35, 5.81, 8.13], [-1.75, 5.24, 8.51], [-1.77, 7.51, 8.53], [-10.65, 1.95, 8.73], [0.36, 7.99, 8.7], [2.53, 8.72, 8.95], [-9.82, 3.39, 8.61], [-10.23, 6.13, 9.55], [-9.98, 1.19, 10.06], [-7.79, 1.94, 9.6], [-3.04, 7.71, 9.52], [-12.18, 2.35, 9.2], [1.45, 4.76, 9.68], [-0.76, 4.15, 10.06], [0.81, 6.86, 10.68], [-2.51, 8.21, 10.97], [-0.61, 1.83, 11.63], [-11.69, 1.26, 11.77], [-11.96, 3.86, 11.95], [0.59, 7.22, 12.23], [-0.81, 4.04, 12.3], [-9.57, 4.97, 12.4], [-0.07, 8.68, 12.51], [-10.05, 2.42, 12.86], [-0.44, 6.15, 12.89], [-2.5, 7.12, 12.98], [-10.67, 3.92, 12.99], [1.94, 7.29, 13.19], [-8.35, 0.92, 13.38], [-12.76, 0.38, 13.59], [-0.98, 2.97, 14.25], [-11.04, 4.36, 14.5], [-9.41, 6.96, 15.16], [1.71, 6.41, 15.37], [-8.12, 0.04, 15.56], [-0.61, 3.41, 15.76], [-12.56, 0.22, 15.77], [-10.49, 1.18, 15.86], [0.01, 4.91, 15.89], [-0.01, 7.56, 16.4], [0.44, 2.36, 16.43], [-10.9, 3.32, 16.51], [-9.44, 0.13, 16.53], [-8.64, 3.5, 16.72], [-1.71, 6.06, 16.92], [-10.7, 5.52, 17.12], [-2.37, 8.11, 17.79], [-9.07, 0.57, 18.04], [-10.7, 3.16, 18.7], [-8.41, 2.62, 18.91], [-1.94, 5.18, 19.1], [-2.74, 8.55, 19.3], [-10.9, 5.36, 19.31], [0.44, 6.33, 19.4], [-0.01, 1.12, 19.43], [0.01, 3.77, 19.94], [-10.49, 7.5, 19.97], [0.85, 8.47, 20.05], [-0.61, 5.27, 20.07], [-1.41, 8.64, 20.26], [-11.7, 2.27, 20.46], [-9.41, 1.73, 20.66], [-11.04, 4.32, 21.33], [-0.98, 5.71, 21.58], [0.65, 8.31, 22.24], [-1.64, 7.76, 22.45], [-11.47, 1.39, 22.64], [-10.65, 4.77, 22.83], [-9.23, 1.59, 22.83], [-0.42, 2.51, 22.95], [-10.05, 6.28, 22.97], [-10.05, 8.89, 23.49], [-9.58, 3.74, 23.49], [-0.81, 4.65, 23.56], [-12.79, 1.46, 23.63], [1.44, 4.85, 23.82], [1.64, 7.42, 24.0], [-0.67, 6.86, 24.25], [-9.04, 0.5, 24.78], [-12.43, 1.88, 25.14], [-0.65, 4.53, 25.77], [-11.77, 3.96, 26.03], [1.41, 6.46, 26.28], [-9.42, 0.97, 26.27], [-0.93, 6.68, 26.36], [-9.64, 7.7, 26.61], [-10.07, 2.47, 26.34], [-9.9, 5.16, 27.03], [-0.48, 8.79, 26.9], [-12.56, 0.93, 27.18], [-10.66, 6.6, 27.23], [-8.06, 1.21, 27.13], [-8.35, 3.48, 27.33], [0.61, 3.01, 27.67], [2.37, 6.93, 28.77], [-5.67, 1.18, 42.82], [-8.36, 0.52, 41.96], [-2.13, 8.77, 40.57], [-5.73, 2.5, 40.53], [-3.39, 1.56, 40.26], [-9.21, 0.41, 38.49], [-6.37, 1.04, 38.51], [-3.43, 1.61, 37.05], [-5.78, 2.5, 36.32], [-2.09, 8.76, 36.29], [-7.79, 0.71, 35.56], [-4.83, 1.24, 34.12], [-1.99, 1.93, 34.13], [-7.79, 0.92, 32.35], [-2.24, 8.62, 32.19], [-5.59, 2.43, 32.0], [-2.63, 1.98, 30.49], [-5.18, 0.74, 30.05], [2.38, 8.33, 42.82], [-0.32, 7.67, 41.96], [2.57, 6.98, 40.57], [-1.04, 0.71, 40.53], [-8.75, 8.71, 40.26], [-1.17, 7.56, 38.49], [1.67, 8.19, 38.51], [-8.8, 8.76, 37.05], [-1.08, 0.71, 36.32], [2.6, 6.97, 36.29], [0.25, 7.86, 35.56], [-10.21, 8.46, 34.13], [-10.73, 0.11, 34.03], [0.17, 7.86, 32.2], [2.57, 6.98, 32.16], [-1.18, 0.69, 32.06], [-10.72, 0.48, 30.0], [-10.11, 8.36, 30.25], [-1.64, 4.75, 42.82], [-4.34, 4.1, 41.96], [-1.46, 3.4, 40.57], [-1.71, 6.07, 40.53], [0.63, 5.14, 40.26], [-5.19, 3.99, 38.49], [-2.35, 4.62, 38.51], [0.59, 5.18, 37.05], [-1.75, 6.08, 36.32], [-1.42, 3.4, 36.29], [-3.77, 4.29, 35.56], [-0.8, 4.88, 34.1], [2.0, 5.51, 34.16], [-3.74, 4.21, 32.47], [-1.38, 3.42, 32.07], [-1.89, 6.09, 32.09], [1.58, 5.48, 30.39], [-1.21, 5.04, 29.99], [-6.34, 6.54, 42.82], [-9.03, 5.88, 41.96], [-6.15, 5.19, 40.57], [-6.4, 7.86, 40.53], [-4.06, 6.93, 40.26], [-9.88, 5.77, 38.49], [-7.04, 6.4, 38.51], [-4.1, 6.97, 37.05], [-6.45, 7.86, 36.32], [-6.11, 5.18, 36.29], [-8.46, 6.08, 35.56], [-5.58, 6.65, 34.08], [-2.72, 7.24, 34.24], [-8.46, 6.06, 32.23], [-5.98, 5.27, 31.83], [-6.33, 7.88, 31.81], [-4.0, 7.0, 31.07], [-6.65, 6.5, 29.55], [-10.36, 2.97, 42.82], [0.35, 2.31, 41.96], [-10.17, 1.62, 40.57], [-10.42, 4.28, 40.53], [-8.08, 3.35, 40.26], [-0.5, 2.2, 38.49], [-11.06, 2.83, 38.51], [-8.12, 3.4, 37.05], [-10.47, 4.29, 36.32], [-10.14, 1.61, 36.29], [0.92, 2.5, 35.56], [-9.54, 3.1, 34.14], [-6.68, 3.74, 34.0], [0.91, 2.49, 32.17], [-10.14, 1.66, 32.11], [-10.44, 4.33, 32.1], [-6.48, 3.51, 29.98], [-9.43, 3.19, 30.22]], "relaxed_positions_A": [[-3.57, 0.92, 7.58], [-6.35, 5.81, 8.13], [-8.45, 5.24, 8.51], [-8.47, 7.51, 8.53], [-3.95, 1.95, 8.73], [-6.34, 7.99, 8.7], [-4.18, 8.72, 8.95], [-3.12, 3.39, 8.61], [-3.52, 6.13, 9.55], [-3.28, 1.19, 10.06], [-1.08, 1.94, 9.6], [-9.75, 7.71, 9.52], [-5.48, 2.35, 9.2], [-5.26, 4.76, 9.68], [-7.47, 4.15, 10.06], [-5.9, 6.86, 10.68], [-9.22, 8.21, 10.97], [-7.32, 1.83, 11.63], [-4.99, 1.26, 11.77], [-5.25, 3.86, 11.95], [-6.11, 7.22, 12.23], [-7.52, 4.04, 12.3], [-2.87, 4.97, 12.4], [-6.78, 8.68, 12.51], [-3.34, 2.42, 12.86], [-7.14, 6.15, 12.89], [-9.21, 7.12, 12.98], [-3.96, 3.92, 12.99], [-4.77, 7.29, 13.19], [-1.64, 0.92, 13.38], [-6.06, 0.38, 13.59], [-7.69, 2.97, 14.25], [-4.33, 4.36, 14.5], [-2.7, 6.96, 15.16], [-4.99, 6.41, 15.37], [-1.41, 0.04, 15.56], [-7.32, 3.41, 15.76], [-5.86, 0.22, 15.77], [-3.79, 1.18, 15.86], [-6.7, 4.91, 15.89], [-6.71, 7.56, 16.4], [-6.27, 2.36, 16.43], [-4.2, 3.32, 16.51], [-2.74, 0.13, 16.53], [-1.94, 3.5, 16.72], [-8.41, 6.06, 16.92], [-4.0, 5.52, 17.12], [-9.07, 8.11, 17.79], [-2.37, 0.57, 18.04], [-4.0, 3.16, 18.7], [-1.71, 2.62, 18.91], [-8.64, 5.18, 19.1], [-9.44, 8.55, 19.3], [-4.2, 5.36, 19.31], [-6.27, 6.33, 19.4], [-6.71, 1.12, 19.43], [-6.7, 3.77, 19.94], [-3.79, 7.5, 19.97], [-5.86, 8.47, 20.05], [-7.32, 5.27, 20.07], [-8.12, 8.64, 20.26], [-4.99, 2.27, 20.46], [-2.7, 1.73, 20.66], [-4.33, 4.32, 21.33], [-7.69, 5.71, 21.58], [-6.06, 8.31, 22.24], [-8.35, 7.76, 22.45], [-4.77, 1.39, 22.64], [-3.94, 4.76, 22.83], [-2.5, 1.57, 22.84], [-7.14, 2.5, 22.9], [-3.34, 6.27, 22.96], [-3.3, 8.89, 23.55], [-2.88, 3.72, 23.49], [-7.5, 4.65, 23.56], [-6.09, 1.48, 23.62], [-5.26, 4.85, 23.82], [-5.06, 7.41, 24.0], [-7.35, 6.86, 24.19], [-2.39, 0.51, 24.81], [-5.77, 1.99, 25.12], [-7.32, 4.56, 25.76], [-5.04, 4.01, 26.03], [-5.29, 6.5, 26.27], [-2.77, 0.93, 26.33], [-7.65, 6.74, 26.32], [-2.95, 7.69, 26.79], [-3.45, 2.42, 26.45], [-3.25, 5.14, 27.03], [-7.2, 8.86, 26.82], [-5.88, 0.93, 27.1], [-4.01, 6.58, 27.32], [-1.4, 1.13, 27.19], [-1.6, 3.42, 27.38], [-6.12, 3.14, 27.82], [-4.51, 6.8, 28.84], [-10.28, 0.92, 7.58], [0.35, 5.81, 8.13], [-1.75, 5.24, 8.51], [-1.77, 7.51, 8.53], [-10.65, 1.95, 8.73], [0.36, 7.99, 8.7], [2.53, 8.72, 8.95], [-9.82, 3.39, 8.61], [-10.23, 6.13, 9.55], [-9.98, 1.19, 10.06], [-7.79, 1.94, 9.6], [-3.04, 7.71, 9.52], [-12.18, 2.35, 9.2], [1.45, 4.76, 9.68], [-0.76, 4.15, 10.06], [0.81, 6.86, 10.68], [-2.51, 8.21, 10.97], [-0.61, 1.83, 11.63], [-11.69, 1.26, 11.77], [-11.96, 3.86, 11.95], [0.59, 7.22, 12.23], [-0.81, 4.04, 12.3], [-9.57, 4.97, 12.4], [-0.07, 8.68, 12.51], [-10.05, 2.42, 12.86], [-0.44, 6.15, 12.89], [-2.5, 7.12, 12.98], [-10.67, 3.92, 12.99], [1.94, 7.29, 13.19], [-8.35, 0.92, 13.38], [-12.76, 0.38, 13.59], [-0.98, 2.97, 14.25], [-11.04, 4.36, 14.5], [-9.41, 6.96, 15.16], [1.71, 6.41, 15.37], [-8.12, 0.04, 15.56], [-0.61, 3.41, 15.76], [-12.56, 0.22, 15.77], [-10.49, 1.18, 15.86], [0.01, 4.91, 15.89], [-0.01, 7.56, 16.4], [0.44, 2.36, 16.43], [-10.9, 3.32, 16.51], [-9.44, 0.13, 16.53], [-8.64, 3.5, 16.72], [-1.71, 6.06, 16.92], [-10.7, 5.52, 17.12], [-2.37, 8.11, 17.79], [-9.07, 0.57, 18.04], [-10.7, 3.16, 18.7], [-8.41, 2.62, 18.91], [-1.94, 5.18, 19.1], [-2.74, 8.55, 19.3], [-10.9, 5.36, 19.31], [0.44, 6.33, 19.4], [-0.01, 1.12, 19.43], [0.01, 3.77, 19.94], [-10.49, 7.5, 19.97], [0.85, 8.47, 20.05], [-0.61, 5.27, 20.07], [-1.41, 8.64, 20.26], [-11.7, 2.27, 20.46], [-9.41, 1.73, 20.66], [-11.04, 4.32, 21.33], [-0.98, 5.71, 21.58], [0.65, 8.31, 22.24], [-1.64, 7.76, 22.45], [-11.47, 1.39, 22.64], [-10.66, 4.77, 22.83], [-9.22, 1.58, 22.84], [-0.43, 2.52, 22.92], [-10.06, 6.28, 22.96], [-10.06, 8.91, 23.47], [-9.58, 3.73, 23.47], [-0.82, 4.66, 23.57], [-12.8, 1.47, 23.61], [1.43, 4.85, 23.81], [1.64, 7.42, 24.02], [-0.67, 6.87, 24.24], [-9.05, 0.5, 24.78], [-12.47, 1.91, 25.12], [-0.67, 4.54, 25.77], [-11.78, 3.97, 26.04], [1.39, 6.44, 26.28], [-9.45, 0.96, 26.27], [-0.94, 6.69, 26.38], [-9.69, 7.72, 26.54], [-10.09, 2.48, 26.32], [-9.88, 5.19, 27.02], [-0.51, 8.8, 26.88], [-12.59, 0.95, 27.18], [-10.67, 6.62, 27.22], [-8.09, 1.19, 27.15], [-8.36, 3.48, 27.32], [0.58, 3.03, 27.65], [2.39, 6.94, 28.77], [-5.66, 1.18, 42.88], [-8.36, 0.52, 42.02], [-2.13, 8.77, 40.63], [-5.73, 2.5, 40.59], [-3.39, 1.56, 40.32], [-9.21, 0.41, 38.55], [-6.37, 1.04, 38.57], [-3.43, 1.61, 37.11], [-5.78, 2.5, 36.38], [-2.09, 8.76, 36.35], [-7.79, 0.72, 35.62], [-4.84, 1.23, 34.14], [-1.99, 1.96, 34.16], [-7.79, 0.91, 32.33], [-2.24, 8.6, 32.18], [-5.65, 2.43, 32.05], [-2.43, 1.96, 30.43], [-5.05, 0.82, 30.1], [2.38, 8.33, 42.88], [-0.32, 7.67, 42.02], [2.57, 6.98, 40.63], [-1.04, 0.71, 40.59], [-8.75, 8.71, 40.32], [-1.17, 7.56, 38.55], [1.67, 8.19, 38.57], [-8.79, 8.76, 37.11], [-1.08, 0.72, 36.38], [2.6, 6.97, 36.35], [0.26, 7.87, 35.62], [-10.21, 8.46, 34.17], [-10.71, 0.11, 34.06], [0.18, 7.86, 32.22], [2.57, 7.0, 32.18], [-1.15, 0.7, 32.13], [-10.66, 0.5, 30.03], [-10.1, 8.4, 30.29], [-1.64, 4.76, 42.88], [-4.34, 4.1, 42.02], [-1.46, 3.4, 40.63], [-1.71, 6.07, 40.59], [0.64, 5.14, 40.32], [-5.19, 3.99, 38.55], [-2.35, 4.62, 38.57], [0.59, 5.18, 37.11], [-1.75, 6.08, 36.38], [-1.42, 3.4, 36.35], [-3.77, 4.29, 35.62], [-0.81, 4.89, 34.12], [2.01, 5.53, 34.19], [-3.73, 4.17, 32.41], [-1.35, 3.44, 32.09], [-1.89, 6.1, 32.12], [1.61, 5.52, 30.41], [-1.17, 5.07, 30.01], [-6.33, 6.54, 42.88], [-9.03, 5.88, 42.02], [-6.15, 5.19, 40.63], [-6.4, 7.86, 40.59], [-4.06, 6.93, 40.32], [-9.88, 5.78, 38.55], [-7.04, 6.4, 38.57], [-4.1, 6.97, 37.11], [-6.45, 7.87, 36.38], [-6.11, 5.18, 36.35], [-8.46, 6.08, 35.62], [-5.58, 6.65, 34.11], [-2.72, 7.25, 34.27], [-8.46, 6.07, 32.29], [-5.97, 5.3, 31.86], [-6.35, 7.86, 31.82], [-4.0, 7.0, 31.1], [-6.67, 6.51, 29.56], [-10.36, 2.97, 42.88], [0.35, 2.31, 42.02], [-10.17, 1.62, 40.63], [-10.42, 4.29, 40.59], [-8.08, 3.35, 40.32], [-0.5, 2.2, 38.55], [-11.06, 2.83, 38.57], [-8.12, 3.4, 37.11], [-10.47, 4.29, 36.38], [-10.13, 1.61, 36.35], [0.93, 2.5, 35.62], [-9.55, 3.11, 34.19], [-6.68, 3.75, 34.02], [0.92, 2.49, 32.19], [-10.14, 1.68, 32.17], [-10.43, 4.35, 32.15], [-6.45, 3.55, 30.03], [-9.41, 3.21, 30.27]], "largest_force_eV_per_A": 0.055}, "notes_on_the_results": {"warnings": ["The joined cell has rearranged, moving an atom of Sn in CoSn₂ by 2.0 Å, and another search could end elsewhere.", "The crystals have begun to react or mix, and the values include that. These atoms have lost at least half of their shortest bonds to their own crystal, and are bonded to the other: 1 Sn of CoSn₂ (from Co to Y) and 1 Sn of CoSn₂ (from Co to O).", "Alone, the slab of CoSn₂ has rearranged, moving an atom of Sn by 2.1 Å, much as in the joined cell. Its bare levels are that slab's, and the work is measured against it."]}, "run_times": ["structure search with the learned potential PET-MAD and D3 (282 atoms): 1,171 s on 16 vCPUs (AMD EPYC).", "r²SCAN+rVV10 potentials and edges of a bulk crystal in our DFT code (32 atoms): 22 s on 16 vCPUs (Intel Xeon).", "HSE06 band edges of a bulk crystal in our DFT code (32 atoms): 7 s on 60 vCPUs (AMD EPYC).", "r²SCAN+rVV10 relaxation of a slab in our DFT code, 7 runs (90 to 282 atoms): 104 to 2,117 s each on 16 vCPUs (Intel Xeon).", "r²SCAN+rVV10 single point of a slab in our DFT code, 3 runs (282 atoms): 299 to 535 s each on 60 vCPUs (Intel Xeon).", "r²SCAN+rVV10 single point of a slab in our DFT code, 4 runs (90 to 192 atoms): 108 to 234 s each on 16 vCPUs (Intel Xeon)."]}